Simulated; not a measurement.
{"series": "The Σ11 (77-1)/(-5-57)[1-10] asymmetric tilt boundary in diamond crystals", "what_changes": "the crystal", "about": "These values are gathered from the members' own records, and the series may have further members that aren't given here. A pair of members is compared in the methods that have both. The methods disagree on it if two put it in opposite orders, each by more than any stated margin, and it's otherwise too close to tell if one is within that margin. Signs are counted likewise. A percentage is null where the mean size is within the margin. Agreement between methods doesn't show that they're right.", "quantities": [{"quantity": "the boundary's energy, in J/m²", "methods_and_checks": ["DFT at 0 K in the DFT code, on the lowest form that a search with potentials found, but for any that was set aside. r²SCAN relaxed it, and HSE06 and PBEsol are single points, scaled to their own bulk volumes. The parted faces keep the boundary's repeat, with no larger reconstruction, and may keep part of the boundary. A larger repeat or a further search may find a weaker cut. Our energies of semiconductors' boundaries have no lab check, as we found no usable measurement in Si or Ge."], "members": [{"member": "C", "note": "Few or none of the search's random starts led straight to this form, so a lower one may well exist.", "r²SCAN": 3.409, "HSE06": 3.458, "PBEsol": 3.255}, {"member": "Ge", "note": "Few or none of the search's random starts led straight to this form, so a lower one may well exist. The grains are distorted even in their middles (an atom's neighbours lie up to 0.20 Å from their places), so the two boundaries interact. ", "r²SCAN": 0.529, "HSE06": 0.523, "PBEsol": 0.452}, {"member": "Si", "note": "Few or none of the search's random starts led straight to this form, so a lower one may well exist. The grains are distorted even in their middles (an atom's neighbours lie up to 0.21 Å from their places), so the two boundaries interact. ", "r²SCAN": 0.596, "HSE06": 0.584, "PBEsol": 0.498}], "agreement": {"margin": 0.02, "all methods": {"on_each_member's_sign": {"agree": 3, "disagree": 0}, "on_each_pair's_order": {"agree": 3, "disagree": 0}}, "HSE06 against r²SCAN": {"on_each_member's_sign": {"agree": 3, "disagree": 0}, "on_each_pair's_order": {"agree": 3, "disagree": 0}, "mean_difference": 0.0103, "mean_absolute_difference_as_percent_of_the_mean_size": 1.5, "mean_absolute_difference_in_changes_between_members_as_percent_of_their_mean_size": 2.1}, "PBEsol against r²SCAN": {"on_each_member's_sign": {"agree": 3, "disagree": 0}, "on_each_pair's_order": {"agree": 3, "disagree": 0}, "mean_difference": -0.11, "mean_absolute_difference_as_percent_of_the_mean_size": 7.3, "mean_absolute_difference_in_changes_between_members_as_percent_of_their_mean_size": 2.7}}}, {"quantity": "the work of separation, in J/m²", "methods_and_checks": ["DFT at 0 K in the DFT code, on the lowest form that a search with potentials found, but for any that was set aside. r²SCAN relaxed it, and HSE06 and PBEsol are single points, scaled to their own bulk volumes. The parted faces keep the boundary's repeat, with no larger reconstruction, and may keep part of the boundary. A larger repeat or a further search may find a weaker cut. Our energies of semiconductors' boundaries have no lab check, as we found no usable measurement in Si or Ge."], "members": [{"member": "C", "note": "Few or none of the search's random starts led straight to this form, so a lower one may well exist.", "r²SCAN": 6.84, "HSE06": 7.46, "PBEsol": 7.3}, {"member": "Ge", "note": "Few or none of the search's random starts led straight to this form, so a lower one may well exist. The grains are distorted even in their middles (an atom's neighbours lie up to 0.20 Å from their places), so the two boundaries interact. ", "r²SCAN": 1.93, "HSE06": 1.94, "PBEsol": 1.72}, {"member": "Si", "note": "Few or none of the search's random starts led straight to this form, so a lower one may well exist. The grains are distorted even in their middles (an atom's neighbours lie up to 0.21 Å from their places), so the two boundaries interact. ", "r²SCAN": 2.53, "HSE06": 2.56, "PBEsol": 2.42}], "agreement": {"margin": 0.04, "all methods": {"on_each_member's_sign": {"agree": 3, "disagree": 0}, "on_each_pair's_order": {"agree": 3, "disagree": 0}}, "HSE06 against r²SCAN": {"on_each_member's_sign": {"agree": 3, "disagree": 0}, "on_each_pair's_order": {"agree": 3, "disagree": 0}, "mean_difference": 0.22, "mean_absolute_difference_as_percent_of_the_mean_size": 5.8, "mean_absolute_difference_in_changes_between_members_as_percent_of_their_mean_size": 12.4}, "PBEsol against r²SCAN": {"on_each_member's_sign": {"agree": 3, "disagree": 0}, "on_each_pair's_order": {"agree": 3, "disagree": 0}, "mean_difference": 0.0467, "mean_absolute_difference_as_percent_of_the_mean_size": 6.9, "mean_absolute_difference_in_changes_between_members_as_percent_of_their_mean_size": 13.6}}}, {"quantity": "the excess volume, in Å³/Å²", "methods_and_checks": ["DFT at 0 K in the DFT code, on the lowest form that a search with potentials found, but for any that was set aside. r²SCAN relaxed it, and HSE06 and PBEsol are single points, scaled to their own bulk volumes. The parted faces keep the boundary's repeat, with no larger reconstruction, and may keep part of the boundary. A larger repeat or a further search may find a weaker cut. Our energies of semiconductors' boundaries have no lab check, as we found no usable measurement in Si or Ge."], "members": [{"member": "C", "note": "Few or none of the search's random starts led straight to this form, so a lower one may well exist.", "r²SCAN": 0.12}, {"member": "Ge", "note": "Few or none of the search's random starts led straight to this form, so a lower one may well exist. The grains are distorted even in their middles (an atom's neighbours lie up to 0.20 Å from their places), so the two boundaries interact. ", "r²SCAN": 0.13}, {"member": "Si", "note": "Few or none of the search's random starts led straight to this form, so a lower one may well exist. The grains are distorted even in their middles (an atom's neighbours lie up to 0.21 Å from their places), so the two boundaries interact. ", "r²SCAN": 0.08}]}]}